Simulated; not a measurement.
{"formula": "LaPt2Cu3", "space_group": "Cmmm", "property": "orbital make-up of the electronic states", "method": {"name": "r²SCAN, with Löwdin's projections of the states", "program": "our DFT code", "known_error": "In our tests on 61 crystals, our DFT code and VASP agreed within 0.05 eV on a centre and 1 point on a share nine times in ten, but another choice of orbitals often changes a share by 10 to 60% of itself, and typically moves a centre by 0.1 eV, or by 0.3 for an early metal's d and 0.7 for a metal's p."}, "notes": ["Our DFT code projects the states on free atoms' orbitals, made orthogonal by Löwdin's method, and our own script averages over energy, so counts and shares are approximate.", "A shell's centre is the mean energy of the middle 80% of its filled states, over all its element's atoms, and its marks are the means around their 10% and 90% points. Its count includes its share of the bonds, so a formally empty shell has one too.", "Energies are from the Fermi level, and states are counted down to −12 eV, or −17 for La 5d. A shell may have gaps between its marks, so its centre is a mean and needn't be a level. Weight in a distant band can pull a mark far out, and the centre too.", "Densities of states are of both spins, and are converged to about 5%, except beside narrow peaks and in dips. Those at the Fermi level are averaged over about 0.1 eV, so beside a steep edge they take in its tail.", "The d shell of La is wide enough to take in part of the neighbours' states, so its weight in the filled states and at the Fermi level can be too high.", "The f shell of La is empty in the free atom, so its count is mixed in from other states, and its weight in the filled states and at the Fermi level depends much on the projection.", "These states are calculated without spin–orbit coupling, which would split Pt 5d."], "caution": "Some of these results are doubtful; see the notes after them.", "values": {"filled_shells": {"La 5d": {"electrons_per_atom": 2.1, "centre_eV": -3.44, "lower_mark_eV": -6.0, "upper_mark_eV": -0.6}, "La 4f": {"electrons_per_atom": 0.2, "centre_eV": -2.6, "lower_mark_eV": -4.8, "upper_mark_eV": -0.5}, "Pt 5d": {"electrons_per_atom": 9.1, "centre_eV": -3.46, "lower_mark_eV": -5.3, "upper_mark_eV": -1.5}, "Cu 3d": {"electrons_per_atom": 9.7, "centre_eV": -3.09, "lower_mark_eV": -4.6, "upper_mark_eV": -1.8}}, "states_at_the_fermi_level_per_eV_per_atom": 0.32, "mean_states_per_eV_per_atom_in_ranges_from_the_fermi_level": {"−1.5 to 0 eV": 0.53, "−0.3 to 0 eV": 0.32, "0 to 0.3 eV": 0.33, "0 to 1.5 eV": 0.51}, "shares_at_the_fermi_level_percent": {"La 5d": 28, "Pt 5d": 17, "Cu 3d": 12, "La 4f": 3, "the rest": 40}, "states_at_the_fermi_level_per_eV_per_atom_of_its_element": {"La 5d": 0.54, "La 4f": 0.056, "Pt 5d": 0.17, "Cu 3d": 0.081}}, "structure": {"cell": {"a": 5.553, "b": 8.772, "c": 4.068}, "sites": [["La", "2a", 0, 0, 0], ["Pt", "4f", 0.25, 0.25, 0.5], ["Cu", "2c", 0.5, 0, 0.5], ["Cu", "4i", 0, 0.3433, 0]], "relaxed_in": "r²SCAN", "starting_structure": "a guess, made by putting other elements into another crystal's structure, and relaxing or resizing it with learned potentials"}, "ground_state": {"method": "r²SCAN", "program": "our DFT code", "energy_above_hull_meV_per_atom": 0, "magnetic_order": "none"}, "notes_on_the_results": {"notes": ["Within 1.5 eV of the Fermi level the density of states, per eV and atom and averaged over about 0.1 eV, is highest (1.06) at the lower end of that range. Within 1.5 eV of the Fermi level it is lowest (0.31) at −0.10 eV.", "The rest of the states lies in shells that aren't named, such as most elements' outer s, or in no orbital, as between the atoms. At the Fermi level it is so large that the named shells are a poor description. Most metals' empty p shells aren't projected on, so their neighbours' counts and shares take in part of that weight."]}, "run_times": {"this_property": ["Our DFT code, r²SCAN single point with density of states (6 atoms, 576 k-points, 3,136-point k-mesh for the density of states): 13 s on 16 vCPUs (AMD EPYC)."]}}